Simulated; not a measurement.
{"series": "Adsorption of AlMe2(OiPr) on the hydroxylated (100) faces of Si and Ge", "what_changes": "the share of Ge", "about": "These values are gathered from the members' own records, and the series may have further members that aren't given here. A pair of members is compared in the methods that have both. The methods disagree on it if two put it in opposite orders, each by more than any stated margin, and it's otherwise too close to tell if one is within that margin. Signs are counted likewise. A percentage is null where the mean size is within the margin. Agreement between methods doesn't show that they're right.", "quantities": [{"quantity": "adsorption energy, in eV", "methods_and_checks": ["Plane-wave PAW DFT, with one adsorbate in a periodic slab's cell. A learned potential proposed the poses, r²SCAN+rVV10 relaxed the best, and the other functionals took its lowest structure, which they relaxed again on metals and left as it was elsewhere, so another form may be lower in them. Each value is for the lowest structure found in which the adsorbate stays whole, counted from the clean slab and the free adsorbate, and is negative for binding. A member that reacted in every start, or in effect in its lowest structure, is missing. Reactions weren't searched for and no barrier was calculated, so a member with no remark on a lower product may be only metastable too. Members can also differ in their cell, as each one's coverage shows, and unlike surfaces in their slab's thickness and in how fully they're ended."], "members": [{"member": "Si(100)-(2×1), with one OH and one H on each dimer, and every OH on the same side of the row", "note": "0.8 per nm²; Al bonded to the surface's O at 1.94 Å, hydrogen-bonded; counted from a metastable form of the clean slab; counted from the monomer, though its vapour can be largely dimers; its class is unchecked against measurements", "r²SCAN+rVV10": -1.72, "rev-vdW-DF2": -1.56, "RPBE-D3": -1.4, "HSE06-D3": -1.74, "ωB97M-V": -1.76}, {"member": "Si₀.₅Ge₀.₅(100), with OH on each dimer's Si and H on its Ge, on alternate sides of the row", "note": "0.8 per nm²; Al bonded to the surface's O at 1.80 Å; counted from the monomer, though its vapour can be largely dimers; the search also met a lower product of a reaction, at -1.58 eV in r²SCAN+rVV10; its class is unchecked against measurements", "r²SCAN+rVV10": -1.53, "rev-vdW-DF2": -1.31, "RPBE-D3": -1.09, "HSE06-D3": -1.57, "ωB97M-V": -1.56}, {"member": "Ge(100)-(2×1), with one OH and one H on each dimer, and every OH on the same side of the row", "note": "0.8 per nm²; Al bonded to the surface's O at 1.90 Å, hydrogen-bonded; counted from the monomer, though its vapour can be largely dimers; its class is unchecked against measurements", "r²SCAN+rVV10": -1.94, "rev-vdW-DF2": -1.73, "RPBE-D3": -1.58, "HSE06-D3": -1.94, "ωB97M-V": -1.97}], "agreement": {"margin": 0.05, "all methods": {"on_each_member's_sign": {"agree": 3, "disagree": 0}, "on_each_pair's_order": {"agree": 3, "disagree": 0}}, "rev-vdW-DF2 against r²SCAN+rVV10": {"on_each_member's_sign": {"agree": 3, "disagree": 0}, "on_each_pair's_order": {"agree": 3, "disagree": 0}, "mean_difference": 0.197, "mean_absolute_difference_as_percent_of_the_mean_size": 11.4, "mean_absolute_difference_in_changes_between_members_as_percent_of_their_mean_size": 14.6}, "RPBE-D3 against r²SCAN+rVV10": {"on_each_member's_sign": {"agree": 3, "disagree": 0}, "on_each_pair's_order": {"agree": 3, "disagree": 0}, "mean_difference": 0.373, "mean_absolute_difference_as_percent_of_the_mean_size": 21.6, "mean_absolute_difference_in_changes_between_members_as_percent_of_their_mean_size": 29.3}, "HSE06-D3 against r²SCAN+rVV10": {"on_each_member's_sign": {"agree": 3, "disagree": 0}, "on_each_pair's_order": {"agree": 3, "disagree": 0}, "mean_difference": -0.02, "mean_absolute_difference_as_percent_of_the_mean_size": 1.2, "mean_absolute_difference_in_changes_between_members_as_percent_of_their_mean_size": 9.8}, "ωB97M-V against r²SCAN+rVV10": {"on_each_member's_sign": {"agree": 3, "disagree": 0}, "on_each_pair's_order": {"agree": 3, "disagree": 0}, "mean_difference": -0.0333, "mean_absolute_difference_as_percent_of_the_mean_size": 1.9, "mean_absolute_difference_in_changes_between_members_as_percent_of_their_mean_size": 2.4}}}]}